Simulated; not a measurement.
{"formula": "Ra2MgSb2", "space_group": "Ibam", "property": "orbital make-up of the electronic states", "method": {"name": "r²SCAN+rVV10, with Löwdin's projections of the states", "program": "our DFT code", "known_error": "In our tests on 61 crystals, our DFT code and VASP agreed within 0.05 eV on a centre and 1 point on a share nine times in ten, but another choice of orbitals often changes a share by 10 to 60% of itself, and typically moves a centre by 0.1 eV, or by 0.3 for an early metal's d and 0.7 for a metal's p."}, "notes": ["Our DFT code projects the states on free atoms' orbitals, made orthogonal by Löwdin's method, and our own script averages over energy, so counts and shares are approximate.", "A shell's centre is the mean energy of the middle 80% of its filled states, over all its element's atoms, and its marks are the means around their 10% and 90% points. Its count includes its share of the bonds, so a formally empty shell has one too.", "Energies are from the valence-band top, and states are counted down to −17 eV. A shell may have gaps between its marks, so its centre is a mean and needn't be a level. Weight in a distant band can pull a mark far out, and the centre too.", "The shares of the highest filled and the lowest empty state are means over any states that are degenerate with them. Those within 0.3 eV can differ, since a flatter band nearby can outweigh that state.", "The rest of the states lies in shells that aren't named, such as most elements' outer s, or in no orbital, as between the atoms. Most metals' empty p shells aren't projected on, so their neighbours' counts and shares take in part of that weight.", "The empty d shell of Ra is projected on for the shares, and not for the counts.", "The d shell of Ra is wide enough to take in part of the neighbours' states, so its weight in the filled states can be too high.", "These states are calculated without spin–orbit coupling, which would split Sb 5p.", "The remaining notes are on the crystal's structure and ground state.", "Nearly all the compounds of Ra from which the hull is built are copies of like elements' compounds, so a missing competing phase is likelier than usual.", "Without spin–orbit coupling, a narrow gap in r²SCAN+rVV10 of a compound of Sb, Te, Hg or Tl can be too wide as well as too narrow."], "structure": {"cell": {"a": 7.582, "b": 14.663, "c": 7.174}, "sites": [["Ra", "8j", 0.1871, 0.3584, 0], ["Mg", "4a", 0, 0, 0.25], ["Sb", "8j", 0.2083, 0.1106, 0]], "relaxed_in": "r²SCAN+rVV10", "starting_structure": "a guess, made by putting other elements into another crystal's structure, with its cell estimated from like compounds, by learned potentials and a fit to DFT's volumes"}, "values": {"filled_shells": {"Sb 5s": {"electrons_per_atom": 1.8, "centre_eV": -8.19, "lower_mark_eV": -8.9, "upper_mark_eV": -7.2}, "Sb 5p": {"electrons_per_atom": 5.0, "centre_eV": -1.33, "lower_mark_eV": -2.8, "upper_mark_eV": -0.4}}, "shares_within_0.3_eV_of_the_valence_band_top_percent": {"Sb 5p": 87, "Ra 6d": 9, "the rest": 4}, "shares_within_0.3_eV_of_the_conduction_band_bottom_percent": {"Ra 6d": 84, "Sb 5p": 7, "the rest": 9}, "shares_of_the_highest_filled_state_percent": {"Sb 5p": 92, "Ra 6d": 4, "the rest": 4}, "shares_of_the_lowest_empty_state_percent": {"Ra 6d": 91, "Sb 5p": 5, "the rest": 4}}, "ground_state": {"method": "r²SCAN+rVV10", "program": "our DFT code", "energy_above_hull_meV_per_atom": 0, "magnetic_order": "none"}, "run_times": {"this_property": ["Our DFT code, r²SCAN+rVV10 single point with density of states, 2 runs (10 atoms, 4×4×4 k-mesh, 9×9×9 k-mesh for the density of states): 30 to 42 s each on 16 vCPUs.", "Of these, the runs added for the analysis of the shells (methods run: r²SCAN+rVV10) used 11 vCPU-minutes.", "Of these, the runs added for the analysis of the band edges (methods run: r²SCAN+rVV10) used 8.0 vCPU-minutes.", "A calculation may also rest on runs that weren't added for it."]}}